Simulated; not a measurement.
{"subject": "Diffusion of P in place of Si, with one Si vacancy, along the (112)[1-10] symmetric tilt boundary of MoSi2 (C11b)", "series": ["Vacancies, alone or with a guest, diffusing along the (112)[1-10] symmetric tilt boundary of MoSi2 (C11b), in which the moving element changes", "Diffusion of P in place of Si, with one Si vacancy, along grain boundaries of MoSi2 (C11b), in which the boundary changes"], "method": "Plane-wave PAW r²SCAN, at a cutoff of 450 eV, with no spin–orbit coupling, zero-point energy, tunnelling or entropy. The periodic cell has 168 sites and one defect, 9.1 Å from its images. Its size is fixed, as are the atoms at its second boundary, 14.1 Å away. The perfect crystal's cell has 81 sites, and meshes that are about as dense. A learned potential proposed the defect's forms and the hops between them, some of several atoms at once, within about 4.5 Å of the boundary. An optimiser of ours then relaxed on r²SCAN's forces the forms that might be lowest, and the forms and saddles of the lowest routes, aiming at 0.03 eV/Å, on 5 k-points and with a Gaussian smearing of 0.25 eV. Those runs had no spin. It passed by those of the host's hops that the potential, corrected by the case's DFT results, put about 0.3 eV or more under their route's top. For some lesser hop it found only a path that stays under the route's top, and no saddle. Hops in which atoms pass from site to site in a ring round the cell, or that take an antisite about half its width from the rest of the defect, were left out. Each relaxed hop was traced from end to end, in steps that move no atom by more than about 1 Å, so a short one may have no points but its ends and its top. No frequencies were calculated. Each energy is a single point on 24 k-points, with a search for lower electronic states, extrapolated from a smearing of 0.15 eV. There the program solves a few k-points and interpolates to the rest, and the search's trials take a coarser mesh. The other methods are such single points on r²SCAN's deciding structures, on 24 k-points, scaled to their own volume of MoSi2: PBEsol (300 eV, lengths × 0.9978) and RPBE (300 eV, lengths × 1.0101). Lengths, charges and moments are r²SCAN's. A route is a chain of hops that carries P on without end, at least partly along the named direction, and its migration barrier is its highest point over that defect's lowest form. A guest and its vacancy or extra atom travel together, within about half the cell's width, so routes on which they part are left out. Of the host's atoms only Si was sent from site to site, so forms and routes with antisites weren't sought, though any that turned up count. They could raise or lower the barrier. Each migration barrier counts from the lowest state in its own cell, so where the boundary binds the mover it can have a higher one than the crystal and still carry more.", "known_errors": "In random cases without a gap, a second search, twice as hard and on another potential, changed the easiest direction's value by 0.03 eV on average (2% of the mean value), and by over 0.1 eV in 4 of 32, and the other direction's by 0.02 eV on average (1% of the mean value), and by over 0.1 eV in 3 of 32. In tests, mostly of metals' grain boundaries, a new search in a cell of about twice the area changed the easiest direction's value by 0.15 eV on average (8% of the mean value), and by over 0.1 eV in 7 of 12, and the other direction's by 0.13 eV on average (6% of the mean value), and by over 0.1 eV in 3 of 11. One ordered boundary or interface at 0 K isn't a real one, which is more disordered and has many routes. In MoSi2 and WSi2 a defect's energy can converge slowly with the cell's size. So a weak binding's sign may differ at a lower coverage. For Si sites at this twin the two cells' errors mostly cancel, so the perfect crystal's usual cell is kept. ", "lab_check": "Too few measurements could be compared to pass or fail our migration barriers in conducting compounds. The mean error of r²SCAN was 1.56 eV for 3 loosely measured activation energies of guests in films of TiN (205% of their size, with all of ours too high). Such measurements disagree widely, and a film may have open gaps between its grains.", "clean_boundary": {"method": "r²SCAN", "crystal": "C11b", "disorientation_deg": 60.05, "energy_J_m2": 1.623, "excess_volume_A": 0.39, "work_of_separation_J_m2": 3.45, "roomiest_hole_radius_A": 2.3, "roomiest_hole_radius_in_the_bulk_A": 1.73, "repeat_in_coincidence_cells": 1, "found_by": "A search of 1,605 trials on interatomic potentials, ranked by the learned PET-MAD, varied the grains' slide, the boundary's number of atoms and its repeat, at the crystal's composition. r²SCAN relaxed the lowest candidates, and this is the lowest of those that ended soundly, or the simplest that ties with it."}, "in_the_perfect_crystal": [{"defect": "P in place of Si, with one Si vacancy", "searched": {"PET-MAD": {"starts": 42, "forms": 12, "paths": 32}, "r²SCAN": {"forms": 6, "paths": 5}}, "forms": [{"form": "A", "P": {"neighbours_A": {"Mo": [2.52, 2.52, 2.52, 2.52, 2.79], "Si": [2.74, 2.74, 2.74, 2.74, 3.22, 3.22, 3.22, 3.22]}, "next_atom_beyond_those_A": 3.94, "Voronoi_volume_A3": 15.0, "from_the_nearest_Si_site_A": 0.2, "Bader_charge_e": -0.76}, "emptiest_Si_site_before_it_was_emptied": {"neighbours_A": {"Si": [2.58, 2.63, 2.63, 2.63, 2.63, 3.2, 3.2, 3.2, 3.2], "Mo": [2.6, 2.6, 2.6, 2.6, 2.62]}, "next_atom_beyond_those_A": 4.11, "Voronoi_volume_A3": 13.4}, "nearest_atom_to_that_site_now_A": 2.37, "P_to_that_A": 2.37, "over_the_lowest_form_eV": {"r²SCAN": 0.0}}, {"form": "B", "P": {"neighbours_A": {"Mo": [2.5, 2.59, 2.59, 2.62, 2.68], "Si": [2.62, 2.62, 2.62, 2.75, 3.06, 3.06, 3.3, 3.3]}, "next_atom_beyond_those_A": 4.05, "Voronoi_volume_A3": 14.7, "from_the_nearest_Si_site_A": 0.12, "Bader_charge_e": -0.73}, "emptiest_Si_site_before_it_was_emptied": {"neighbours_A": {"Si": [2.58, 2.63, 2.63, 2.63, 2.63, 3.2, 3.2, 3.2, 3.2], "Mo": [2.6, 2.6, 2.6, 2.6, 2.62]}, "next_atom_beyond_those_A": 4.11, "Voronoi_volume_A3": 13.4}, "nearest_atom_to_that_site_now_A": 2.45, "P_to_that_A": 2.52, "over_the_lowest_form_eV": {"r²SCAN": 0.2}}, {"form": "C", "P": {"neighbours_A": {"Mo": [2.52, 2.56, 2.56, 2.56, 2.62], "Si": [2.59, 2.67, 2.67, 2.67, 2.78, 3.22, 3.22, 3.23, 3.23]}, "next_atom_beyond_those_A": 4.09, "Voronoi_volume_A3": 13.5, "from_the_nearest_Si_site_A": 0.02, "Bader_charge_e": -0.75}, "emptiest_Si_site_before_it_was_emptied": {"neighbours_A": {"Si": [2.58, 2.63, 2.63, 2.63, 2.63, 3.2, 3.2, 3.2, 3.2], "Mo": [2.6, 2.6, 2.6, 2.6, 2.62]}, "next_atom_beyond_those_A": 4.11, "Voronoi_volume_A3": 13.4}, "nearest_atom_to_that_site_now_A": 2.44, "P_to_that_A": 4.53, "over_the_lowest_form_eV": {"r²SCAN": 0.26}}, {"form": "D", "P": {"neighbours_A": {"Mo": [2.55, 2.55, 2.57, 2.57, 2.62], "Si": [2.59, 2.67, 2.67, 2.7, 2.7]}, "next_atom_beyond_those_A": 3.19, "Voronoi_volume_A3": 13.5, "from_the_nearest_Si_site_A": 0.03, "Bader_charge_e": -0.76}, "emptiest_Si_site_before_it_was_emptied": {"neighbours_A": {"Si": [2.58, 2.63, 2.63, 2.63, 2.63, 3.2, 3.2, 3.2, 3.2], "Mo": [2.6, 2.6, 2.6, 2.6, 2.62]}, "next_atom_beyond_those_A": 4.11, "Voronoi_volume_A3": 13.4}, "nearest_atom_to_that_site_now_A": 2.46, "P_to_that_A": 5.24, "over_the_lowest_form_eV": {"r²SCAN": 0.28}}, {"form": "E", "P": {"neighbours_A": {"Si": [2.33, 2.33], "Mo": [2.37, 2.37]}, "next_atom_beyond_those_A": 2.8, "Voronoi_volume_A3": 16.2, "from_the_nearest_Si_site_A": 1.42, "Bader_charge_e": -0.96}, "emptiest_Si_site_before_it_was_emptied": {"neighbours_A": {"Si": [2.58, 2.63, 2.63, 2.63, 2.63, 3.2, 3.2, 3.2, 3.2], "Mo": [2.6, 2.6, 2.6, 2.6, 2.62]}, "next_atom_beyond_those_A": 4.11, "Voronoi_volume_A3": 13.4}, "nearest_atom_to_that_site_now_A": 1.43, "P_to_that_A": 1.43, "over_the_lowest_form_eV": {"r²SCAN": 0.72}}], "main_hops": [{"hop": 1, "between_forms": ["B", "E"], "atoms_that_move_A": [["P", 1.32]], "P_at_the_top": {"neighbours_A": {"Mo": [2.33, 2.38, 2.66], "Si": [2.36, 2.48, 2.86]}, "next_atom_beyond_those_A": 2.99, "Voronoi_volume_A3": 16.2, "Bader_charge_e": -0.74}, "top_over_its_two_ends_eV": {"r²SCAN": [0.56, 0.04]}, "top_over_the_lowest_form_eV": {"r²SCAN": 0.76}}, {"hop": 2, "between_forms": ["B", "C"], "atoms_that_move_A": [["Si", 2.29]], "Si_at_the_top": {"neighbours_A": {"Mo": [2.36, 2.36], "Si": [2.55, 2.56, 2.65, 2.65]}, "next_atom_beyond_those_A": 3.15, "Voronoi_volume_A3": 16.5, "Bader_charge_e": 0.09}, "top_over_its_two_ends_eV": {"r²SCAN": [0.57, 0.5]}, "top_over_the_lowest_form_eV": {"r²SCAN": 0.76}}, {"hop": 3, "between_forms": ["D", "one that isn't listed"], "atoms_that_move_A": [["Si", 2.33]], "Si_at_the_top": {"neighbours_A": {"Mo": [2.36, 2.36], "Si": [2.55, 2.55, 2.63, 2.65]}, "next_atom_beyond_those_A": 3.15, "Voronoi_volume_A3": 16.4, "Bader_charge_e": 0.09}, "top_over_the_lowest_form_eV": {"r²SCAN": 0.82}}, {"hop": 4, "between_forms": ["D", "C"], "atoms_that_move_A": [["Si", 2.34]], "Si_at_the_top": {"neighbours_A": {"Mo": [2.36, 2.37], "Si": [2.48, 2.48, 2.7, 2.72]}, "next_atom_beyond_those_A": 3.06, "Voronoi_volume_A3": 16.4, "Bader_charge_e": 0.07}, "top_over_its_two_ends_eV": {"r²SCAN": [0.57, 0.59]}, "top_over_the_lowest_form_eV": {"r²SCAN": 0.86}}], "lowest_route_in_any_direction": {"hops_in_a_repeat": 16, "repeat_A": 3.2, "highest_hop": 4, "migration_barrier_eV": {"r²SCAN": 0.86, "PBEsol": 0.82, "RPBE": 0.77}}}], "at_the_boundary": [{"defect": "P in place of Si, with one Si vacancy", "searched": {"PET-MAD": {"starts": 96, "forms": 93, "paths": 336}, "r²SCAN": {"forms": 19, "paths": 8, "further_tops_looked_at": 23}}, "forms": [{"form": "A", "P": {"height_A": 0.0, "neighbours_A": {"Si": [2.3], "Mo": [2.38, 2.38, 2.45, 2.45]}, "next_atom_beyond_those_A": 3.39, "Voronoi_volume_A3": 15.5, "from_the_nearest_Si_site_A": 1.43, "Bader_charge_e": -0.94}, "emptiest_Si_site_before_it_was_emptied": {"height_A": 1.13, "neighbours_A": {"Si": [2.26, 2.43, 2.61, 2.61, 2.98, 2.98], "Mo": [2.44, 2.56, 2.73, 2.73]}, "next_atom_beyond_those_A": 3.59, "Voronoi_volume_A3": 13.9}, "nearest_atom_to_that_site_now_A": 1.43, "P_to_that_A": 1.43, "host_atoms_well_off_their_sites": 2, "over_the_lowest_form_eV": {"r²SCAN": 0.0}}, {"form": "B", "P": {"height_A": 0.0, "neighbours_A": {"Si": [2.32], "Mo": [2.36, 2.36, 2.37, 2.38]}, "next_atom_beyond_those_A": 3.4, "Voronoi_volume_A3": 15.2, "from_the_nearest_Si_site_A": 1.72, "Bader_charge_e": -0.96}, "emptiest_Si_site_before_it_was_emptied": {"height_A": 1.13, "neighbours_A": {"Si": [2.26, 2.43, 2.61, 2.61, 2.98, 2.98], "Mo": [2.44, 2.56, 2.73, 2.73]}, "next_atom_beyond_those_A": 3.59, "Voronoi_volume_A3": 13.9}, "nearest_atom_to_that_site_now_A": 1.53, "P_to_that_A": 1.72, "host_atoms_well_off_their_sites": 1, "over_the_lowest_form_eV": {"r²SCAN": 0.02}}, {"form": "C", "P": {"height_A": 1.07, "neighbours_A": {"Si": [2.22, 2.45, 2.69, 2.69], "Mo": [2.39, 2.57, 2.57, 2.58]}, "next_atom_beyond_those_A": 3.0, "Voronoi_volume_A3": 13.6, "from_the_nearest_Si_site_A": 0.09, "Bader_charge_e": -1.12}, "emptiest_Si_site_before_it_was_emptied": {"height_A": 1.13, "neighbours_A": {"Si": [2.26, 2.43, 2.61, 2.61, 2.98, 2.98], "Mo": [2.44, 2.56, 2.73, 2.73]}, "next_atom_beyond_those_A": 3.59, "Voronoi_volume_A3": 13.9}, "nearest_atom_to_that_site_now_A": 1.67, "P_to_that_A": 5.04, "over_the_lowest_form_eV": {"r²SCAN": 0.4}}, {"form": "D", "P": {"height_A": 1.07, "neighbours_A": {"Si": [2.19, 2.44, 2.66, 2.66], "Mo": [2.38, 2.52, 2.69, 2.69]}, "next_atom_beyond_those_A": 3.0, "Voronoi_volume_A3": 13.7, "from_the_nearest_Si_site_A": 0.07, "Bader_charge_e": -1.14}, "emptiest_Si_site_before_it_was_emptied": {"height_A": 1.13, "neighbours_A": {"Si": [2.26, 2.43, 2.61, 2.61, 2.98, 2.98], "Mo": [2.44, 2.56, 2.73, 2.73]}, "next_atom_beyond_those_A": 3.59, "Voronoi_volume_A3": 13.9}, "nearest_atom_to_that_site_now_A": 1.66, "P_to_that_A": 4.56, "over_the_lowest_form_eV": {"r²SCAN": 0.51}}, {"form": "E", "P": {"height_A": 1.33, "neighbours_A": {"Mo": [2.54, 2.56, 2.63, 2.63, 2.72], "Si": [2.62, 2.67, 2.68, 2.74, 2.78]}, "next_atom_beyond_those_A": 3.28, "Voronoi_volume_A3": 14.5, "from_the_nearest_Si_site_A": 0.03, "Bader_charge_e": -0.78}, "emptiest_Si_site_before_it_was_emptied": {"height_A": 1.13, "neighbours_A": {"Si": [2.26, 2.43, 2.61, 2.61, 2.98, 2.98], "Mo": [2.44, 2.56, 2.73, 2.73]}, "next_atom_beyond_those_A": 3.59, "Voronoi_volume_A3": 13.9}, "nearest_atom_to_that_site_now_A": 1.59, "P_to_that_A": 3.56, "over_the_lowest_form_eV": {"r²SCAN": 0.75}}, {"form": "F", "P": {"height_A": 0.0, "neighbours_A": {"Si": [2.35, 2.37, 2.37], "Mo": [2.42, 2.42]}, "next_atom_beyond_those_A": 2.78, "Voronoi_volume_A3": 14.4, "from_the_nearest_Si_site_A": 1.78, "Bader_charge_e": -1.12}, "emptiest_Si_site_before_it_was_emptied": {"height_A": 1.13, "neighbours_A": {"Si": [2.26, 2.43, 2.61, 2.61, 2.98, 2.98], "Mo": [2.44, 2.56, 2.73, 2.73]}, "next_atom_beyond_those_A": 3.59, "Voronoi_volume_A3": 13.9}, "nearest_atom_to_that_site_now_A": 1.52, "P_to_that_A": 1.78, "host_atoms_well_off_their_sites": 2, "over_the_lowest_form_eV": {"r²SCAN": 0.85}}, {"form": "G", "P": {"height_A": 0.1, "neighbours_A": {"Si": [2.26, 2.32], "Mo": [2.48, 2.57, 2.59, 2.83]}, "next_atom_beyond_those_A": 3.36, "Voronoi_volume_A3": 16.8, "from_the_nearest_Si_site_A": 1.85, "Bader_charge_e": -1.24}, "emptiest_Si_site_before_it_was_emptied": {"height_A": 1.34, "neighbours_A": {"Si": [2.59, 2.61, 2.61, 2.69, 2.73], "Mo": [2.59, 2.64, 2.64, 2.66, 2.75]}, "next_atom_beyond_those_A": 3.39, "Voronoi_volume_A3": 14.5}, "nearest_atom_to_that_site_now_A": 1.89, "P_to_that_A": 1.89, "host_atoms_well_off_their_sites": 1, "over_the_lowest_form_eV": {"r²SCAN": 1.05}}], "main_hops": [{"hop": 1, "between_forms": ["G", "C"], "atoms_that_move_A": [["Si", 2.3], ["P", 1.87], ["Si", 1.63], ["Si", 1.43]], "P_at_the_top": {"height_A": 1.17, "neighbours_A": {"Si": [2.25, 2.4, 2.7], "Mo": [2.45, 2.49, 2.5]}, "next_atom_beyond_those_A": 2.95, "Voronoi_volume_A3": 15.9, "Bader_charge_e": -1.05}, "top_over_its_two_ends_eV": {"r²SCAN": [0.68, 1.32]}, "top_over_the_lowest_form_eV": {"r²SCAN": 1.72}}, {"hop": 2, "between_forms": ["E", "E"], "atoms_that_move_A": [["Si", 2.49], ["Si", 2.49]], "Si_at_the_top": {"height_A": 1.37, "neighbours_A": {"Si": [2.39, 2.49, 2.5, 2.64], "Mo": [2.41, 2.47, 2.84]}, "next_atom_beyond_those_A": 3.09, "Voronoi_volume_A3": 15.4, "Bader_charge_e": -0.15}, "top_over_its_two_ends_eV": {"r²SCAN": [1.05, 1.05]}, "top_over_the_lowest_form_eV": {"r²SCAN": 1.79}}, {"hop": 3, "between_forms": ["F", "D"], "atoms_that_move_A": [["P", 1.78], ["Si", 1.51]], "P_at_the_top": {"height_A": 0.51, "neighbours_A": {"Si": [2.12, 2.24, 2.64], "Mo": [2.32, 2.57]}, "next_atom_beyond_those_A": 2.97, "Voronoi_volume_A3": 14.7, "Bader_charge_e": -1.31}, "top_over_its_two_ends_eV": {"r²SCAN": [1.67, 2.01]}, "top_over_the_lowest_form_eV": {"r²SCAN": 2.52}}], "lowest_route_along_[1-10]": {"highest_hop": 2, "migration_barrier_eV": {"r²SCAN": 1.79, "PBEsol": 1.9, "RPBE": 1.72}}, "lowest_route_along_[11-1]": {"hops_in_a_repeat": 13, "repeat_A": {"[1-10]": 0.0, "[11-1]": 4.52}, "highest_hop": 3, "migration_barrier_eV": {"r²SCAN": 2.52, "PBEsol": 2.59, "RPBE": 2.4}}}], "result": {"in the perfect crystal": {"migration_barrier_eV": {"r²SCAN": 0.86, "PBEsol": 0.82, "RPBE": 0.77}}, "along [1-10]": {"migration_barrier_eV": {"r²SCAN": 1.79, "PBEsol": 1.9, "RPBE": 1.72}}, "along [11-1]": {"migration_barrier_eV": {"r²SCAN": 2.52, "PBEsol": 2.59, "RPBE": 2.4}}, "segregation_energy_eV_negative_if_bound": {"r²SCAN": -1.89, "PBEsol": -2.09, "RPBE": -1.83}, "easiest_top_over_the_lowest_state_in_the_perfect_crystal_eV": {"r²SCAN": -0.1, "PBEsol": -0.19, "RPBE": -0.11}, "easiest_direction_less_the_perfect_crystal_eV": {"r²SCAN": 0.94, "PBEsol": 1.07, "RPBE": 0.95}, "agreement": "The methods agree on the sign. In r²SCAN, PBEsol and RPBE the migration barrier is higher along the boundary. They span 0.13 eV, or 12% of the largest.", "with_the_segregation_energy_counted": {"about": "That difference plus the segregation energy is the change in the activation energy of the flux that this defect carries, while it's dilute and in equilibrium with the perfect crystal. A strongly bound one soon fills its sites, and then gains less. Another defect may carry more.", "easiest_direction_less_the_perfect_crystal_eV": {"r²SCAN": -0.96, "PBEsol": -1.01, "RPBE": -0.88}, "agreement": "The methods agree on the sign. In r²SCAN, PBEsol and RPBE that flux has a lower activation energy along the boundary. They span 0.13 eV, or 13% of the largest."}, "log10_rates": {"about": "The common logarithm of (kT/h) exp(−E/kT), per second, with that migration barrier as E. The prefactor is assumed, and entropies and correlation are left out, so it may be off by a few powers of ten. It's for a defect that is already there.", "at_100_C": {"easiest direction": {"r²SCAN": -11.3, "PBEsol": -12.8, "RPBE": -10.3, "spread": 2.5}, "perfect crystal": {"r²SCAN": 1.3, "PBEsol": 1.8, "RPBE": 2.5, "spread": 1.2}}, "at_400_C": {"easiest direction": {"r²SCAN": -0.3, "PBEsol": -1.1, "RPBE": 0.3, "spread": 1.4}, "perfect crystal": {"r²SCAN": 6.7, "PBEsol": 7.0, "RPBE": 7.4, "spread": 0.7}}}}, "structures": {"of": "P in place of Si, with one Si vacancy, at the boundary, relaxed in r²SCAN", "cell_A": [[9.056, 0.0, 0.0], [4.528, 9.0347, 0.0], [0.0, 0.0, 28.2001]], "boundary_at_z_A": 14.1, "symbols": "Mo Mo Mo Mo Si Si Si Si Si Si Si Si Si Si Si Si Si Si Si Si Mo Mo Mo Mo Mo Mo Mo Mo Mo Mo Mo Mo Mo Mo Mo Mo Mo Mo Mo Mo Mo Mo Mo Mo Mo Mo Mo Mo Mo Mo Mo Mo Mo Mo Mo Mo Mo Mo Mo Mo Mo Mo Mo Mo Mo Mo Mo Mo Mo Mo Mo Mo Si Si Si Si Si Si Si Si Si Si Si Si Si Si Si Si Si Si Si Si Si Si Si Si Si Si Si Si Si Si Si Si Si Si Si Si Si Si Si Si Si Si Si Si Si Si Si Si Si Si Si Si Si Si Si Si Si Si Si Si Si Si Si Si Si Si Si Si Si Si Si Si Si Si Si Si Si Si Si Si Si Si Si Si Si Si Si Si Si Si Si Si Si Si P", "lowest_form_A": [[1.13, 0.52, 0.0], [5.66, 0.52, 0.0], [5.66, 5.03, 0.0], [10.19, 5.03, 0.0], [3.4, 4.01, 1.13], [1.13, 2.73, 1.34], [1.13, 2.73, 26.86], [3.4, 4.01, 27.07], [7.92, 4.01, 1.13], [5.66, 2.73, 1.34], [5.66, 2.73, 26.86], [7.92, 4.01, 27.07], [7.92, 8.53, 1.13], [5.66, 7.25, 1.34], [5.66, 7.25, 26.86], [7.92, 8.53, 27.07], [12.45, 8.53, 1.13], [10.19, 7.25, 1.34], [10.19, 7.25, 26.86], [12.45, 8.53, 27.07], [3.4, 1.69, 2.22], [1.13, 2.82, 4.11], [3.4, 3.95, 6.12], [1.13, 0.56, 8.04], [3.4, 1.69, 10.05], [1.13, 2.8, 11.91], [3.3, 3.89, 14.1], [1.13, 2.8, 16.29], [3.4, 1.69, 18.14], [1.13, 0.56, 20.16], [3.4, 3.95, 22.08], [1.13, 2.82, 24.09], [3.4, 1.69, 25.98], [7.92, 1.69, 2.22], [5.66, 2.82, 4.12], [7.92, 3.95, 6.12], [5.66, 0.56, 8.08], [7.92, 1.69, 10.05], [5.66, 2.82, 12.04], [8.02, 3.89, 14.1], [5.66, 2.82, 16.16], [7.92, 1.69, 18.14], [5.66, 0.56, 20.12], [7.92, 3.95, 22.08], [5.66, 2.82, 24.08], [7.92, 1.69, 25.98], [7.92, 6.21, 2.22], [5.66, 7.34, 4.11], [7.92, 8.47, 6.12], [5.66, 5.08, 8.07], [7.92, 6.21, 10.05], [5.66, 7.37, 11.91], [7.77, 8.44, 14.1], [5.66, 7.37, 16.29], [7.92, 6.21, 18.15], [5.66, 5.08, 20.12], [7.92, 8.47, 22.08], [5.66, 7.34, 24.09], [7.92, 6.21, 25.98], [12.45, 6.21, 2.22], [10.19, 7.34, 4.11], [12.45, 8.47, 6.12], [10.19, 5.08, 8.05], [12.46, 6.21, 10.05], [10.19, 7.3, 11.97], [12.6, 8.44, 14.1], [10.19, 7.3, 16.23], [12.46, 6.21, 18.15], [10.19, 5.08, 20.15], [12.45, 8.47, 22.08], [10.19, 7.34, 24.09], [12.45, 6.21, 25.98], [1.13, 0.56, 2.77], [3.4, 3.96, 3.58], [3.4, 1.7, 4.77], [1.13, 0.55, 5.44], [1.13, 2.83, 6.74], [3.4, 1.68, 7.44], [3.4, 3.96, 8.75], [1.13, 2.82, 9.39], [1.13, 0.55, 10.56], [3.4, 3.94, 11.41], [1.13, 0.51, 12.97], [1.13, 0.51, 15.23], [3.41, 1.68, 15.42], [3.41, 3.94, 16.79], [1.13, 0.55, 17.64], [1.13, 2.82, 18.81], [3.4, 3.96, 19.45], [3.4, 1.68, 20.76], [1.13, 2.83, 21.46], [1.13, 0.55, 22.76], [3.4, 1.7, 23.43], [3.4, 3.96, 24.62], [1.13, 0.56, 25.43], [5.66, 0.56, 2.77], [7.92, 3.96, 3.58], [7.92, 1.7, 4.77], [5.66, 0.55, 5.47], [5.66, 2.83, 6.76], [7.92, 1.68, 7.44], [7.91, 3.96, 8.75], [5.66, 2.81, 9.45], [5.66, 0.59, 10.8], [7.91, 3.94, 11.41], [7.9, 1.68, 12.78], [3.42, 1.68, 12.78], [5.66, 0.6, 14.13], [7.9, 1.68, 15.42], [7.91, 3.94, 16.79], [5.66, 0.59, 17.4], [5.66, 2.81, 18.75], [7.91, 3.96, 19.45], [7.92, 1.68, 20.76], [5.66, 2.83, 21.44], [5.66, 0.55, 22.73], [7.92, 1.7, 23.43], [7.92, 3.96, 24.62], [5.66, 0.56, 25.43], [5.66, 5.08, 2.77], [7.92, 8.47, 3.58], [7.92, 6.22, 4.77], [5.66, 5.07, 5.46], [5.66, 7.35, 6.74], [7.92, 6.2, 7.44], [7.93, 8.48, 8.75], [5.66, 7.3, 9.36], [5.66, 5.07, 10.76], [7.96, 8.48, 11.43], [7.95, 6.23, 12.72], [5.66, 6.44, 14.1], [7.95, 6.23, 15.48], [7.95, 8.48, 16.77], [5.66, 5.07, 17.44], [5.66, 7.3, 18.84], [7.93, 8.48, 19.45], [7.92, 6.2, 20.76], [5.66, 7.35, 21.46], [5.66, 5.07, 22.74], [7.92, 6.22, 23.43], [7.92, 8.47, 24.62], [5.66, 5.08, 25.43], [10.19, 5.08, 2.77], [12.45, 8.47, 3.58], [12.45, 6.22, 4.77], [10.19, 5.07, 5.45], [10.19, 7.35, 6.75], [12.45, 6.2, 7.44], [12.44, 8.48, 8.75], [10.19, 7.36, 9.43], [10.19, 5.09, 10.59], [12.42, 8.48, 11.43], [12.42, 6.23, 12.72], [10.19, 4.98, 12.97], [10.19, 4.98, 15.23], [12.42, 6.23, 15.48], [12.42, 8.48, 16.77], [10.19, 5.09, 17.61], [10.19, 7.36, 18.76], [12.44, 8.48, 19.45], [12.45, 6.2, 20.76], [10.19, 7.35, 21.45], [10.19, 5.07, 22.75], [12.45, 6.22, 23.43], [12.45, 8.47, 24.62], [10.19, 5.08, 25.43], [5.66, 4.14, 14.1]], "top_of_the_easiest_route_A": [[1.13, 0.52, 0.0], [5.66, 0.52, 0.0], [5.66, 5.03, 0.0], [10.19, 5.03, 0.0], [3.4, 4.01, 1.13], [1.13, 2.73, 1.34], [1.13, 2.73, 26.86], [3.4, 4.01, 27.07], [7.92, 4.01, 1.13], [5.66, 2.73, 1.34], [5.66, 2.73, 26.86], [7.92, 4.01, 27.07], [7.92, 8.53, 1.13], [5.66, 7.25, 1.34], [5.66, 7.25, 26.86], [7.92, 8.53, 27.07], [12.45, 8.53, 1.13], [10.19, 7.25, 1.34], [10.19, 7.25, 26.86], [12.45, 8.53, 27.07], [3.4, 1.69, 2.21], [1.13, 2.81, 4.1], [3.4, 3.94, 6.1], [1.13, 0.54, 8.04], [3.4, 1.66, 10.05], [1.15, 2.76, 11.94], [3.4, 3.98, 14.03], [1.08, 2.89, 16.32], [3.4, 1.69, 18.16], [1.13, 0.58, 20.16], [3.4, 3.96, 22.1], [1.13, 2.83, 24.1], [3.4, 1.7, 25.99], [7.92, 1.69, 2.21], [5.66, 2.81, 4.1], [7.92, 3.94, 6.1], [5.66, 0.54, 8.04], [7.92, 1.67, 10.03], [5.64, 2.76, 11.94], [7.92, 3.97, 14.08], [5.71, 2.89, 16.32], [7.92, 1.71, 18.2], [5.66, 0.57, 20.16], [7.92, 3.96, 22.1], [5.66, 2.83, 24.1], [7.92, 1.7, 25.99], [7.92, 6.21, 2.21], [5.66, 7.33, 4.1], [7.92, 8.46, 6.1], [5.66, 5.05, 8.03], [7.92, 6.17, 10.01], [5.67, 7.3, 11.91], [7.92, 8.44, 13.97], [5.68, 7.37, 16.26], [7.92, 6.22, 18.2], [5.66, 5.1, 20.18], [7.92, 8.48, 22.1], [5.66, 7.35, 24.1], [7.92, 6.21, 26.0], [12.45, 6.21, 2.21], [10.19, 7.33, 4.1], [12.45, 8.46, 6.1], [10.19, 5.05, 8.03], [12.45, 6.18, 10.01], [10.18, 7.3, 11.91], [12.46, 8.44, 14.03], [10.16, 7.37, 16.26], [12.45, 6.23, 18.16], [10.19, 5.1, 20.18], [12.45, 8.48, 22.09], [10.19, 7.35, 24.1], [12.45, 6.21, 25.99], [1.13, 0.55, 2.76], [3.4, 3.95, 3.56], [3.4, 1.69, 4.76], [1.13, 0.54, 5.44], [1.13, 2.81, 6.73], [3.4, 1.66, 7.42], [3.4, 3.93, 8.71], [1.13, 2.78, 9.4], [1.12, 0.52, 10.65], [3.4, 3.95, 11.35], [1.05, 0.39, 13.23], [2.04, 0.84, 15.45], [3.39, 3.9, 16.74], [1.03, 0.58, 17.59], [1.15, 2.84, 18.82], [3.4, 3.99, 19.45], [3.4, 1.7, 20.76], [1.13, 2.84, 21.47], [1.13, 0.56, 22.76], [3.4, 1.71, 23.44], [3.4, 3.96, 24.63], [1.13, 0.56, 25.44], [5.66, 0.55, 2.76], [7.92, 3.95, 3.56], [7.92, 1.69, 4.76], [5.66, 0.54, 5.44], [5.66, 2.81, 6.73], [7.92, 1.66, 7.42], [7.92, 3.93, 8.71], [5.66, 2.77, 9.4], [5.67, 0.52, 10.66], [7.92, 3.9, 11.38], [7.92, 1.72, 12.83], [5.74, 0.39, 13.26], [4.68, 0.88, 15.47], [7.92, 1.74, 15.43], [7.92, 3.98, 16.84], [5.76, 0.58, 17.58], [5.64, 2.84, 18.82], [7.92, 3.97, 19.5], [7.92, 1.7, 20.79], [5.66, 2.84, 21.47], [5.66, 0.56, 22.76], [7.92, 1.71, 23.44], [7.92, 3.96, 24.64], [5.66, 0.56, 25.44], [5.66, 5.07, 2.76], [7.92, 8.46, 3.56], [7.92, 6.2, 4.76], [5.66, 5.05, 5.43], [5.66, 7.33, 6.72], [7.92, 6.18, 7.41], [7.92, 8.46, 8.71], [5.66, 7.31, 9.38], [5.66, 5.05, 10.56], [7.92, 8.42, 11.33], [7.92, 6.23, 12.74], [5.66, 4.97, 12.97], [5.64, 5.04, 15.22], [7.92, 6.3, 15.4], [7.92, 8.38, 16.95], [5.65, 5.12, 17.62], [5.65, 7.35, 18.81], [7.92, 8.5, 19.51], [7.92, 6.22, 20.79], [5.66, 7.36, 21.47], [5.66, 5.08, 22.77], [7.92, 6.23, 23.44], [7.92, 8.48, 24.64], [5.66, 5.08, 25.44], [10.19, 5.07, 2.76], [12.45, 8.46, 3.56], [12.45, 6.21, 4.76], [10.19, 5.05, 5.43], [10.19, 7.33, 6.72], [12.45, 6.18, 7.41], [12.45, 8.46, 8.72], [10.19, 7.31, 9.38], [10.18, 5.05, 10.56], [12.45, 8.44, 11.4], [12.45, 6.24, 12.78], [10.19, 4.97, 12.97], [10.21, 5.04, 15.22], [12.45, 6.3, 15.43], [12.45, 8.52, 16.66], [10.19, 5.12, 17.62], [10.19, 7.35, 18.8], [12.45, 8.5, 19.46], [12.45, 6.22, 20.77], [10.19, 7.36, 21.47], [10.19, 5.08, 22.77], [12.45, 6.23, 23.44], [12.45, 8.48, 24.63], [10.19, 5.08, 25.44], [3.4, 1.76, 12.74]]}, "run_times": ["search for forms and paths on the learned potential PET-MAD (167 atoms): 3,081 s on 16 vCPUs (AMD EPYC).", "r²SCAN relaxations of forms, paths and saddles in the DFT code, 15 runs (167 atoms): 10 to 147 s each on one H100.", "force constants on the learned potential PET-MAD, from which DFT's optimiser starts, 12 runs (167 atoms): 46 to 242 s each on 8 vCPUs (AMD EPYC, Intel Xeon).", "search for forms and paths on the learned potential PET-MAD, 21 runs (80 to 167 atoms): 3 to 1,391 s each on 8 vCPUs (AMD EPYC, Intel Xeon).", "r²SCAN single point, with a search for lower electronic states, in the DFT code, 10 runs (167 atoms): 40 to 57 s each on one H100.", "PBEsol stresses of the perfect crystal, for its lattice, in the DFT code (3 atoms): 20 s on 16 vCPUs (AMD EPYC).", "PBEsol single point, with a search for lower electronic states, in the DFT code, 4 runs (167 atoms): 20 to 37 s each on one H100.", "RPBE stresses of the perfect crystal, for its lattice, in the DFT code (3 atoms): 19 s on 16 vCPUs (AMD EPYC).", "RPBE single point, with a search for lower electronic states, in the DFT code, 4 runs (167 atoms): 23 to 38 s each on one H100.", "r²SCAN single point, with a search for lower electronic states, in the DFT code (168 atoms): 41 s on one H200.", "PBEsol single point, with a search for lower electronic states, in the DFT code (168 atoms): 19 s on one H200.", "RPBE single point, with a search for lower electronic states, in the DFT code (168 atoms): 21 s on one H200.", "r²SCAN relaxations of forms, paths and saddles in the DFT code, 7 runs (80 atoms): 74 to 506 s each on 8 vCPUs (AMD EPYC, AMD EPYC 9755).", "r²SCAN single point, with a search for lower electronic states, in the DFT code, 10 runs (80 to 81 atoms): 231 to 406 s each on 8 vCPUs (AMD EPYC, AMD EPYC 9755).", "PBEsol single point, with a search for lower electronic states, in the DFT code, 4 runs (80 to 81 atoms): 78 to 230 s each on 8 vCPUs (AMD EPYC, AMD EPYC 9755).", "RPBE single point, with a search for lower electronic states, in the DFT code, 4 runs (80 to 81 atoms): 99 to 131 s each on 8 vCPUs (AMD EPYC, AMD EPYC 9755, Intel Xeon)."]}